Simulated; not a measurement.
{"title": "Electromigration barriers: the Al interstitial in ScAl", "crystal": {"formula": "ScAl", "structure": "CsCl type", "space group": "Pm-3m (221)", "r²SCAN conventional cell's edges in Å, and its angles": [3.37, 3.37, 3.37, 90.0, 90.0, 90.0]}, "method": "Plane-wave PAW DFT in our DFT code, in a periodic cell of 108 sites, at the perfect crystal's lattice at 0 K, with no spin–orbit coupling or zero-point energy. The learned potential PET-MAD proposed the starting structures, and gives none of the values. Structures and vibrations are r²SCAN's, without spin, with 0.25 eV of Gaussian smearing and k-points about 0.22 Å⁻¹ apart. Energies are single points on an interpolated mesh that is three times as fine, extrapolated from 0.15 eV of smearing to none, each with a search for lower electronic and magnetic states at 0.31 Å⁻¹. PBEsol and RPBE take those structures, scaled to their own volumes of the crystal. The smooth cutoff's middle is 360 eV in r²SCAN and 360 eV in the others. Each energy is corrected to zero pressure, by r²SCAN's stress and bulk modulus. The vibrations of form 2 were run separately.", "lab_check": "This method missed its lab check. The main method differed from the measured values of 12 energies of vacancies' formation and migration by 12% on average; 5 elements' activation energies of self-diffusion by 3% on average; 5 elements' diffusion coefficients at high temperatures by a factor of 6.9 on average (all too low); 7 tracers' activation energies in compounds by 27% on average (5 too high); and 4 tracers' diffusion coefficients in compounds by a factor of 110 on average (all too low). Those are in Al, Co, Cu, Mo, MoSi2, Ni2Si, Ni3Al, NiAl, TiAl and W, and we found no firm value for Ru, Rh or Ir. Only the compounds' tracers were outside our limits. Compounds were taken as exactly stoichiometric, though a slight excess of one element can move their energies by more than these misses.", "our_tests": "In r²SCAN, in five or six crystals of high symmetry, cells of over twice the size moved 24 single defects' formation energies by 2% on average (0.13 eV at most), and 10 vacancies' barriers by 2% (0.08 eV). One of those cells' 9 searches for an interstitial missed its lowest form, by 0.2 eV. Denser k-points moved such energies by under 1% on average, and prefactors by up to threefold. A second search, on another potential, repeated 20 of 20 defects' barriers, and VASP's single points differed on 13 by under 1% on average (0.04 eV at most). A search can still miss a lower form or route. ", "about": "As this defect travels it carries 1 Al atom with it. A migration barrier is the highest saddle of the lowest route found on which the defect advances without end, over the lowest form that has the same atoms, which needn't lie on that route. How much it carries depends on its number too, so the activation energy adds its formation energy, with atoms taken from or given to the bulk. That is an effective energy at 300 °C, with the chemical potentials that the bulk's single defects set at the exact composition. Rates are from classical harmonic transition-state theory, with the forms in equilibrium with each other, and are poor for barriers under about 0.15 eV. All methods use r²SCAN's vibrations of all the free atoms, in which any mode under 1.0 THz counts as that, but for a saddle's unstable one. Diffusion is that of a walk on the listed hops. A hop with no prefactor of its own takes that of r²SCAN's limiting one, and a form with no vibrations of its own takes the entropy of r²SCAN's lowest. The walk's count of parallel paths can be threefold off. The temperatures stand for a working chip, an accelerated test and the hottest step in making its wiring, at zero pressure. The current's force isn't calculated here. Lengths are in Å, volumes in Å³, charges in e and moments in μB. Bader charges are rough, and are left out where the program found their basins unstable.", "search": {"about": "The potential tried the extra atom's hops, alone and in exchange with a neighbour. The defect could have at most two further misplaced atoms or empty sites, within about 5 Å. It sought no saddle over 7 eV. r²SCAN screened the likely hops by single points, and refined the lowest routes by climbing-image elastic bands.", "on the potential": {"forms": 3, "elastic bands": 137}, "in r²SCAN": {"single points": 10, "relaxations": 6, "elastic bands": 7}}, "effective formation energy of its lowest form, eV": {"r²SCAN": 3.3, "PBEsol": 3.22, "RPBE": 2.93, "spread": "0.37 eV, or 12% of their mean size"}, "supercell": [[10.111, 10.111, 0.0], [10.111, 0.0, 10.111], [10.111, -10.111, 0.0]], "perfect crystal, in r²SCAN": {"Al": {"mean Bader charge": -1.28, "mean Bader volume": 25.7}, "Sc": {"mean Bader charge": 1.28, "mean Bader volume": 12.6}}, "forms, with energies over each method's lowest": [{"form": 1, "energy, eV": {"r²SCAN": 0.0, "PBEsol": 0.08, "RPBE": 0.0}, "in r²SCAN": {"parts": [{"part": "Al interstitial", "neighbours": {"Al": "1 at 2.30, 2 at 2.60", "Sc": "2 at 2.60, 4 at 2.92"}, "Bader charge": -1.17, "Bader volume": 21.4}], "dumbbell": "Al and Al share Al's site, 2.30 Å apart along about ⟨1-10⟩.", "other atoms far off any site, with that distance": [["Al", 1.15]], "structure": {"elements, in order": "Al55Sc54", "positions": [[3.3491, -3.3492, 0.0001], [3.3356, -0.1965, -0.0003], [3.4058, 0.0683, 3.4239], [3.271, 3.2712, -0.0001], [6.7616, -6.7615, -0.0001], [6.7626, -3.3483, 0.0001], [6.6384, -3.4724, 3.4491], [6.7734, -0.0444, -0.0001], [6.7107, 0.0109, 3.3839], [6.7052, -0.068, 6.6873], [6.7959, 3.3153, -0.0002], [6.7644, 3.3466, 3.243], [6.8399, 6.84, 0.0001], [9.9144, -6.7754, 0.0], [10.179, -6.7055, 3.424], [10.0667, -3.3375, 0.0001], [10.1217, -3.4002, 3.3841], [10.043, -3.4055, 6.6869], [10.1111, 0.0, -0.0001], [10.111, 0.0002, 3.4277], [10.1112, -0.0002, 6.6314], [10.1555, 3.3378, -0.0002], [10.1003, 3.4004, 3.3841], [10.179, 3.4059, 6.687], [10.3077, 6.7755, -0.0001], [10.0429, 6.7054, 3.4239], [13.3974, -6.8249, 3.2432], [13.5836, -6.6384, 6.6618], [13.426, -3.315, 0.0002], [13.4578, -3.3467, 3.243], [13.6836, -3.5725, 6.5965], [13.4485, 0.0444, -0.0001], [13.5114, -0.0105, 3.384], [13.5167, 0.0682, 6.6871], [13.4593, 3.3485, -0.0001], [13.5835, 3.4725, 3.4492], [13.3972, 3.2865, 6.8679], [13.6832, 6.539, 3.5141], [13.4576, 6.7645, 6.8678], [16.6498, -6.5387, 6.597], [16.9359, -3.2862, 3.243], [16.7495, -3.4725, 6.6618], [16.8864, 0.1966, -0.0001], [16.8164, -0.068, 3.4239], [16.8217, 0.0107, 6.727], [16.6495, 3.5726, 3.5143], [16.8753, 3.347, 6.8681], [16.9357, 6.825, 6.8678], [20.2328, -3.4003, 6.7268], [20.2216, 0.0005, 3.4796], [20.222, 0.0001, 6.6834], [20.2113, 3.4005, 6.7269], [23.6224, -0.0107, 6.727], [0.814, -0.8139, -0.0008], [-0.814, 0.814, 0.0005], [11.619, -8.6033, 1.6228], [5.0984, -1.7249, 1.7277], [5.0307, 1.636, 1.63], [15.1953, -8.3964, 5.0379], [15.1666, -5.0556, 1.5956], [8.3859, -5.0125, 1.7279], [8.4091, -1.7018, 1.7397], [8.3953, -1.7154, 5.0175], [8.4646, 1.6466, 1.6878], [8.3895, 1.7215, 5.0217], [18.279, -8.168, 8.0533], [8.4751, 5.0803, 1.6302], [18.5074, -5.0842, 5.0377], [18.7144, -1.5078, 1.6227], [11.7469, -5.0804, 1.6304], [11.8256, -5.0269, 5.0377], [11.7574, -1.6463, 1.688], [11.8326, -1.7214, 5.0214], [12.0544, -1.9433, 8.0527], [11.8129, 1.7021, 1.7396], [11.8266, 1.7157, 5.0176], [11.6186, 1.508, 8.4881], [11.8361, 5.0127, 1.7279], [11.8256, 5.0843, 5.0731], [21.858, -5.0801, 8.4808], [12.0539, 8.1683, 2.0578], [21.9434, -1.7212, 5.0892], [15.1667, -5.0556, 4.7565], [15.1664, -5.0553, 8.5059], [15.1914, -1.6358, 1.6303], [15.1379, -1.7145, 5.0377], [15.2095, -1.7251, 8.3832], [15.1235, 1.7252, 1.7277], [15.1952, 1.7147, 5.0732], [15.1417, 1.636, 8.4807], [15.1665, 5.0556, 1.6052], [15.1664, 5.0557, 5.3543], [15.1664, 5.0558, 8.5154], [15.1378, 8.3966, 5.0731], [25.3023, -1.636, 8.4809], [18.497, -5.0124, 8.3832], [18.5064, -1.7155, 5.0935], [18.5201, -1.702, 8.3713], [18.2786, 1.9434, 2.0581], [18.5004, 1.7216, 5.0896], [18.5756, 1.6465, 8.4231], [18.5074, 5.027, 5.0732], [18.5862, 5.0806, 8.4806], [18.7142, 8.6033, 8.4882], [21.8685, -1.6465, 8.423], [21.9377, 1.7156, 5.0936], [21.924, 1.702, 8.3712], [21.9472, 5.0126, 8.3831], [25.2346, 1.7252, 8.3833]]}}}, {"form": 2, "energy, eV": {"r²SCAN": 0.04, "PBEsol": 0.0, "RPBE": 0.06}, "in r²SCAN": {"parts": [{"part": "Al interstitial", "neighbours": {"Al": "1 at 2.30, 3 at 2.77", "Sc": "1 at 2.49, 3 at 2.77"}}], "dumbbell": "Al and Al share Al's site, 2.30 Å apart along about ⟨-111⟩.", "other atoms far off any site, with that distance": [["Al", 1.15], ["Sc", 0.73], ["Sc", 0.72]], "its vibrations' entropy over form 1's, with thermal expansion, in k": -0.6, "its share of these defects at 300 °C": 0.15}}], "hops, with energies likewise": [{"hop": 1, "from form": 1, "to form": 2, "moves": ["Al goes 0.7 Å", "Al goes 0.69 Å", "Sc goes 0.53 Å along about ⟨1-11⟩", "Sc goes 0.53 Å along about ⟨1-11⟩"], "saddle, eV": {"r²SCAN": 0.17, "PBEsol": 0.17, "RPBE": 0.16}}, {"hop": 2, "from form": 2, "to form": 1, "moves": ["Al goes 2.01 Å", "Al goes 1.29 Å, from off the sites to Al's site", "Al goes 1.3 Å, from Al's site to off the sites"], "saddle, eV": {"r²SCAN": 0.99, "PBEsol": 0.95, "RPBE": 0.91}, "r²SCAN Vineyard prefactor from form 1, THz": 27.0, "note": "To within 0.15 Å, its saddle is also that of hop 3, and they share its rate in the diffusion."}, {"hop": 3, "from form": 2, "to form": 2, "moves": ["Al goes 2.04 Å along about ⟨010⟩", "Al goes 1.36 Å along about ⟨-111⟩, from off the sites to Al's site", "Al goes 1.36 Å along about ⟨11-1⟩, from Al's site to off the sites"], "saddle, eV": {"r²SCAN": 0.99, "PBEsol": 0.95, "RPBE": 0.91}, "r²SCAN Vineyard prefactor from form 1, THz": 27.0, "note": "To within 0.15 Å, its saddle is also that of hop 2, and they share its rate in the diffusion."}], "directions": {"in any direction": {"the hops in one period of r²SCAN's route, each in some orientation and sense": [3, 3], "limiting hop": {"r²SCAN": 3, "PBEsol": 3, "RPBE": 3}, "migration barrier, eV": {"r²SCAN": 0.99, "PBEsol": 0.95, "RPBE": 0.91, "spread": "0.08 eV, or 8% of their mean size"}, "form 1 isn't on this route, whose barrier from its own lowest form is, in eV": {"r²SCAN": 0.95, "PBEsol": 0.95, "RPBE": 0.85}, "activation energy, with its formation, eV": {"r²SCAN": 4.28, "PBEsol": 4.17, "RPBE": 3.84, "spread": "0.44 eV, or 11% of their mean size"}, "r²SCAN migration volume": -1.4, "r²SCAN barrier in the fixed cell, with the structures' own k-points and smearing, eV": {"our DFT code": 0.92, "VASP's single points on our DFT code's structures": 0.92}, "rates": {"r²SCAN unstable mode, i THz": 1.8, "r²SCAN Vineyard prefactor from form 1, in the fixed cell, THz": 27.0, "prefactor with thermal expansion, as used, THz": 20.0, "prefactor in a method with another limiting hop or lowest form, from r²SCAN's vibrations of those, with thermal expansion, as used, THz": {"PBEsol": 36.0}, "log10 of the passages over one such saddle each way, per second, over the number of defects in the lowest form": {"100 °C": {"r²SCAN": -0.1, "PBEsol": 0.7, "RPBE": 1.0, "spread": 1.1}, "300 °C": {"r²SCAN": 4.6, "PBEsol": 5.2, "RPBE": 5.3, "spread": 0.7}, "400 °C": {"r²SCAN": 5.9, "PBEsol": 6.4, "RPBE": 6.5, "spread": 0.6}}}, "log10 of the defect's own diffusion coefficient at 300 °C, in cm²/s": {"r²SCAN": -10.6, "PBEsol": -9.9, "RPBE": -9.9}, "limiting saddle, in r²SCAN": {"moving atoms": [{"element": "Al", "off the straight line": 0.14, "neighbours": {"Sc": "1 at 2.47, 2 at 2.71", "Al": "2 at 2.52, 4 at 2.99"}}, {"element": "Al", "off the straight line": 0.02, "neighbours": {"Al": "1 at 2.52, 1 at 2.97, 2 at 3.09", "Sc": "1 at 2.70, 2 at 2.80, 1 at 2.85, 1 at 2.96, 2 at 3.14"}}, {"element": "Al", "off the straight line": 0.02, "neighbours": {"Al": "1 at 2.52, 1 at 2.97, 2 at 3.09", "Sc": "1 at 2.70, 2 at 2.80, 1 at 2.85, 1 at 2.96, 2 at 3.14"}}], "structure": {"elements, in order": "Al55Sc54", "positions": [[3.2948, -3.0938, -0.0201], [3.295, -0.2764, -0.02], [3.3434, -0.0338, 3.4299], [3.2512, 3.31, -0.0721], [6.7083, -6.6668, -0.0555], [6.7459, -3.3766, 0.0504], [6.7602, -3.4827, 3.351], [6.7459, 0.0063, 0.0504], [6.7602, 0.1124, 3.351], [6.681, -0.034, 6.7673], [6.7084, 3.2965, -0.0555], [6.7535, 3.0629, 3.3579], [6.7357, 6.6206, 0.1332], [10.1527, -6.8446, -0.0419], [10.1664, -6.6666, 3.4026], [10.1227, -3.2776, -0.0116], [10.0608, -3.3771, 3.365], [10.1312, -3.0941, 6.8162], [10.1227, -0.0927, -0.0117], [10.0608, 0.0068, 3.365], [10.1313, -0.2765, 6.8164], [10.1528, 3.4742, -0.042], [10.1664, 3.2961, 3.4026], [10.1829, 3.31, 6.8603], [9.8136, 6.4086, 0.2975], [9.9781, 6.6205, 3.3752], [13.3714, -6.7355, 3.4178], [13.4508, -6.6159, 6.7715], [13.4847, -3.3582, 0.0441], [13.5905, -3.5262, 3.4053], [13.8289, -3.6734, 6.3932], [13.4847, -0.0121, 0.044], [13.5905, 0.1559, 3.4055], [13.8289, 0.3028, 6.3933], [13.3621, 3.4307, -0.0721], [13.3713, 3.3651, 3.4179], [13.4506, 3.2457, 6.7717], [13.4544, 6.7745, 3.4299], [13.4868, 6.8401, 6.7352], [16.8043, -6.7355, 6.8507], [16.8572, -3.4388, 3.3649], [16.8168, -3.5261, 6.6315], [16.8466, 0.1203, 0.1331], [16.8569, 0.0685, 3.3651], [16.8168, 0.1557, 6.6315], [16.8643, 3.6778, 3.358], [16.8044, 3.3654, 6.8507], [16.7922, 6.7747, 6.7673], [20.178, -3.3582, 6.7374], [20.0892, 0.1205, 3.3753], [20.178, -0.0122, 6.7374], [20.2938, 3.4307, 6.8603], [23.5979, -0.0994, 6.7351], [-0.2977, 0.3328, 0.2977], [0.7659, -1.6847, -0.7657], [11.8168, -8.4475, 1.7335], [5.0735, -1.6852, 1.7408], [4.9427, 1.6444, 1.6602], [15.1062, -8.4556, 5.1158], [15.1296, -5.1996, 1.6622], [8.4985, -5.0328, 1.6123], [8.4027, -1.6851, 1.7086], [8.3707, -1.6851, 5.0373], [8.4985, 1.6625, 1.6123], [8.4511, 1.6442, 5.1687], [18.4884, -8.4478, 8.4053], [8.2699, 4.8167, 1.8412], [18.56, -5.1996, 5.0926], [18.5017, -1.6849, 1.7205], [11.7775, -5.0398, 1.6585], [11.7101, -4.9614, 5.1221], [11.8522, -1.6851, 1.7619], [11.8615, -1.6851, 4.877], [12.6252, -1.6853, 7.5966], [11.7776, 1.6694, 1.6585], [11.7102, 1.591, 5.1222], [11.7744, 1.3659, 8.4477], [11.8168, 5.0772, 1.7336], [11.7826, 5.0571, 5.1194], [21.9107, -5.0289, 8.4224], [11.6639, 8.426, 1.8305], [21.802, -1.6851, 5.0295], [15.3385, -5.3098, 4.8836], [15.1002, -4.9612, 8.5119], [15.1683, -1.6851, 1.7382], [15.2032, -1.6853, 5.0189], [15.3448, -1.6851, 8.3604], [15.1294, 1.8293, 1.6622], [15.3384, 1.9396, 4.8838], [15.1002, 1.591, 8.5119], [15.0537, 5.0964, 1.6601], [15.1061, 5.0854, 5.1159], [15.1028, 5.0574, 8.4393], [15.2079, 8.4259, 5.0141], [25.3036, -1.6852, 8.5311], [18.5634, -5.0396, 8.4447], [18.484, -1.6851, 5.0535], [18.4602, -1.6852, 8.3699], [18.3806, 1.9241, 1.8414], [18.5599, 1.8292, 5.0926], [18.5634, 1.6693, 8.4447], [18.5621, 5.0964, 5.1685], [18.4885, 5.0776, 8.4054], [18.3917, 8.4259, 8.5582], [21.9099, -1.6852, 8.4231], [21.8938, 1.6837, 5.1194], [21.9108, 1.6586, 8.4223], [21.8855, 5.3747, 8.4476], [25.2138, 1.6835, 8.4393]]}}}}, "for reference, copper's vacancy, calculated alike": {"migration barrier, eV": {"r²SCAN": 0.81, "PBEsol": 0.82, "RPBE": 0.69}, "activation energy, with its formation, eV": {"r²SCAN": 1.96, "PBEsol": 2.07, "RPBE": 1.68}}, "doubts": ["Some of these results are doubtful; see the notes after them."], "notes_on_the_results": {"doubts": ["The potential's search left paths untried or unsettled that might be lower.", "In crystals of this type an interstitial's barrier can depend strongly on the cell's size and shape."]}, "run_times": ["r²SCAN relaxation of the crystal, and its stresses in each functional, in our DFT code (2 atoms): 22 s on 16 vCPUs (AMD EPYC).", "r²SCAN relaxation in our DFT code (108 atoms): 13 s on 16 vCPUs (AMD EPYC).", "r²SCAN single point, with a search for lower electronic states, in our DFT code (108 atoms): 353 s on 16 vCPUs (AMD EPYC).", "PBEsol single point, with a search for lower electronic states, in our DFT code (108 atoms): 149 s on 16 vCPUs (AMD EPYC).", "RPBE single point, with a search for lower electronic states, in our DFT code (108 atoms): 196 s on 16 vCPUs (AMD EPYC).", "r²SCAN vibrations in our DFT code, 4 runs (108 to 109 atoms): 9 to 165 s each on one H200.", "search for forms and paths on a learned potential (109 atoms): 1,283 s on 16 vCPUs (AMD EPYC).", "r²SCAN single points on proposed structures in our DFT code, 2 runs (109 atoms): 114 to 149 s each on 16 vCPUs (AMD EPYC).", "r²SCAN relaxation in our DFT code, 6 runs (109 atoms): 7 to 12 s each on one H200.", "r²SCAN climbing-image elastic band in our DFT code, 7 runs (109 atoms): 18 to 28 s each on one H200.", "r²SCAN single point, with a search for lower electronic states, in our DFT code, 5 runs (109 atoms): 17 to 31 s each on one H200.", "PBEsol single point, with a search for lower electronic states, in our DFT code, 5 runs (109 atoms): 12 to 22 s each on one H200.", "RPBE single point, with a search for lower electronic states, in our DFT code, 5 runs (109 atoms): 12 to 18 s each on one H200.", "r²SCAN vibrations, for some of the atoms, in our DFT code, 2 runs (109 atoms): 82 to 83 s each on one H100."]}